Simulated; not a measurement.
{"material": "Pn-3m SiC₂N₄(110) on P-4m2 Ga₂AsP(100) [zincblende (110)]", "family": "junctions of semiconductors and insulators", "design": {"substrate": "Ga2AsP", "film": "SiC2N4", "fit": 1}, "method": "One abrupt interface between two stoichiometric slabs in vacuum, at 0 K, with the film strained to the substrate. Indices are on the axes of each space group's standard setting. Each crystal was relaxed beforehand in r²SCAN+rVV10 in VASP. The learned potential PET-MAD ranked its faces and endings, and with D3 chose the arrangement, and but for magnetic metals and some other magnets set the film's thinning and inner displacements and each slab's far face, which DFT holds as they are. r²SCAN+rVV10 in our DFT code (PAW, 480 eV, dipole correction) relaxed up to 6 Å on each side of the interface, and the same atoms of each slab alone, for up to three pairs of endings. The values are those of the pair with the highest work of separation less the cost of its two cuts, which is the potential's less what the bare slabs gain in DFT. Band edges are those of the unstrained bulk crystals in HSE06, plus any spin–orbit shift from r²SCAN in VASP, lined up by the atoms' potentials in each slab's middle, and followed to the interface along any field there.", "check_against_measurements": {"summary": "The valence offsets were compared with published measurements on 103 pairs, whatever face was measured, and the conduction offsets on 40, many of them derived from measured gaps. They were 0.91 and 0.93 eV off (root mean square). Half of the valence offsets were within 0.38 eV, but 19 missed by over 1 eV, and the worst by 3.9 eV. Sorted afterwards, those with a face that is said to be made neutral by a partly filled plane, or with a warning of a field, did no better than predicting no change, and those with a gap of over 6 eV were about 1.2 eV off. The work and the dipole are unchecked. About a fifth of the library was added after this comparison: most of its magnets, ordered alloys and semimetals, every crystal of over 24 atoms, and those with Pr, Nd or a noble gas.", "properties": {"valence offset": {"bar": "missed, with a mean error in a change of 0.92 eV, against a bar of 0.35 and 1.76 for predicting no change", "least_change_taken_as_resolved": "0.95 eV"}, "conduction offset": {"bar": "missed, with a mean error in a change of 0.70 eV, against a bar of 0.35 and 1.42 for predicting no change", "least_change_taken_as_resolved": "0.95 eV"}}}, "warnings": ["Under this face, Ga₂AsP's ordered cell has planes with unlike shares of As and P, where a random alloy's are alike. So its bare levels and the values belong to this ordering and ending, and needn't be the alloy's.", "Ga₂AsP is a small ordered cell, which stands for a crystal whose mixed atoms are usually disordered. Its gap and band edges may differ from a random one's by a few tenths of an eV.", "Nothing tests how far the two crystals would react in time, or whether this interface could be grown. Other faces, endings or oxygen contents can give very different values."], "caution": "Some of these results are doubtful; see the notes after them.", "substrate": {"formula": "Ga2AsP", "space_group": "P-4m2", "lattice_lengths_A": [3.912, 3.912, 5.561], "face": "(100)", "cells_in_the_ending": 1, "outer_planes_before_relaxing": "GaAs, GaP at 2.0 Å", "on_the_relaxed_bare_face": "each element's outermost atom lies at a depth of 0.0 Å for As, 0.7 Å for Ga and 2.3 Å for P", "hse06_gap_eV": 1.76, "r2scan_rvv10_gap_without_spin_orbit_coupling_eV": 1.45, "spin_orbit_coupling_included": true, "bare_ionisation_energy_eV": 5.38, "bare_electron_affinity_eV": 3.62}, "film": {"formula": "SiC2N4", "space_group": "Pn-3m", "lattice_lengths_A": [6.639, 6.639, 6.639], "face": "(110)", "cells_in_the_ending": 1, "outer_planes_before_relaxing": "N, C at 1.0 Å, N at 2.0 Å (the cut goes through a plane of N₂, and leaves it partly filled, with N)", "on_the_relaxed_bare_face": "each element's outermost atom lies at a depth of 0.0 Å for N, 0.0 Å for C and 0.7 Å for Si", "note": "The lattice lengths are the unstrained crystal's, and the bare levels the strained film's.", "hse06_gap_eV": 5.56, "r2scan_rvv10_gap_without_spin_orbit_coupling_eV": 4.79, "spin_orbit_coupling_included": false, "bare_ionisation_energy_eV": 7.2, "bare_electron_affinity_eV": 1.64}, "fit": "1 cell of SiC₂N₄(110) on 3 of Ga₂AsP(100), with [001] along [011], in 65.3 Å² and 128 atoms; the film is strained by +2.6% and +2.1% in the plane and −3.2% along its normal", "values": {"valence_offset_eV": -1.92, "conduction_offset_eV": 1.88, "work_of_separation_J_per_m2": 0.59, "shortest_distance_across_A": 2.03, "interface_dipole_eV": -0.1, "alignment": "straddling (type I), with the lower conduction edge in Ga₂AsP and the higher valence edge in Ga₂AsP"}, "standard_errors": {}, "definitions": {"valence_offset_eV": "The film's valence edge less the substrate's.", "conduction_offset_eV": "The film's conduction edge less the substrate's.", "work_of_separation_J_per_m2": "The energy to part the interface into two relaxed slabs, with the film still strained.", "shortest_distance_across_A": "The shortest distance between an atom of the substrate and one of the film.", "interface_dipole_eV": "How far joining raises the film's levels against the substrate's, from where a common vacuum level puts them."}, "search": ["the learned potential PET-MAD, with D3's dispersion, relaxed 32 placings of 2 pairs of endings, and has a work of separation of 0.47 J/m² for this one", "Ga₂AsP ends, before relaxing and in one cell of its face, in GaAs, GaP at 2.0 Å", "SiC₂N₄ ends, before relaxing and in one cell of its face, in N, C at 1.0 Å, N at 2.0 Å (the cut goes through a plane of N₂, and leaves it partly filled, with N)", "Ga₂AsP's indices are on its ordered cell's axes, and its (100) is the (110) face of its parent zincblende"], "other_endings": [], "bonding": "shortest distance across 2.03 Å (N–Ga, the film's atom first); contacts within 1.17 times their covalent radii and 0.7 Å of both atoms' shortest: N–Ga 1.5 per nm² at 2.03 Å, Si–As 1.5 per nm² at 2.38 Å", "structure": {"cell_A": [[3.912, 5.561, 0.0], [-7.824, 5.561, 0.0], [0.0, 0.0, 53.76]], "symbols": "Ga P Ga As Ga P Ga As Ga P Ga As Ga P Ga As Ga P Ga As Ga P Ga As Ga P Ga As Ga P Ga As Ga P Ga As Ga P Ga As Ga P Ga As Ga P Ga As Ga P Ga As Ga P Ga As Ga P Ga As Ga P Ga As Ga P Ga As Ga P Ga As N C N Si Si C C N N N N N N C C N N Si Si C C N N N N N N C C N N Si Si C C N N N N N N C C N N Si Si C C N N N N N C N", "substrate_atoms": 72, "positions_from_the_learned_potential_A": [[-3.91, 7.37, 7.76], [-1.96, 8.51, 7.22], [-1.95, 9.68, 9.29], [-3.91, 5.55, 9.33], [-3.91, 7.0, 11.3], [-1.95, 8.36, 11.29], [-1.96, 9.68, 13.25], [-3.91, 5.56, 13.25], [-3.91, 7.0, 15.2], [-1.96, 8.34, 15.2], [-1.96, 9.68, 17.16], [-3.91, 5.56, 17.16], [-3.91, 7.0, 19.12], [-1.96, 8.34, 19.12], [-1.96, 9.68, 21.07], [-3.91, 5.56, 21.07], [-3.91, 7.0, 23.03], [-1.96, 8.34, 23.03], [-1.99, 9.71, 24.93], [-3.94, 5.58, 25.09], [-3.97, 7.01, 27.15], [-1.99, 8.28, 26.82], [-5.95, 4.36, 28.42], [-3.86, 5.27, 29.17], [-0.0, 1.81, 7.76], [1.96, 2.95, 7.22], [1.96, 4.12, 9.29], [-3.91, 11.11, 9.33], [0.0, 1.44, 11.3], [1.96, 2.8, 11.29], [1.96, 4.12, 13.25], [0.0, 0.0, 13.25], [0.0, 1.44, 15.2], [-5.87, 8.34, 15.2], [1.96, 4.12, 17.16], [0.0, 0.0, 17.16], [0.0, 1.44, 19.12], [-5.87, 8.34, 19.12], [1.96, 4.12, 21.07], [0.0, 0.0, 21.07], [0.0, 1.44, 23.03], [-5.87, 8.34, 23.03], [1.99, 4.12, 25.01], [0.0, 0.05, 24.99], [0.03, 1.42, 27.02], [1.94, 2.84, 27.05], [1.91, 4.65, 28.66], [0.09, 0.17, 29.13], [-0.0, 7.37, 7.76], [-1.96, 2.95, 7.22], [-1.95, 4.12, 9.29], [0.0, 5.55, 9.33], [0.0, 7.0, 11.3], [-1.95, 2.8, 11.29], [-1.96, 4.12, 13.25], [0.0, 5.56, 13.25], [0.0, 7.0, 15.2], [-1.96, 2.78, 15.2], [-1.96, 4.12, 17.16], [0.0, 5.56, 17.16], [0.0, 7.0, 19.12], [-1.96, 2.78, 19.12], [-1.96, 4.12, 21.07], [0.0, 5.56, 21.07], [0.0, 7.0, 23.03], [-1.96, 2.78, 23.03], [-1.94, 4.17, 24.97], [0.04, 5.57, 24.95], [0.06, 7.06, 26.87], [-1.88, 2.81, 26.87], [-1.64, 4.2, 28.75], [-0.06, 6.0, 28.94], [-4.61, 5.98, 46.54], [-3.71, 6.49, 45.94], [-2.68, 6.96, 45.31], [-2.35, 7.99, 44.09], [-0.93, 1.58, 43.83], [-3.99, 10.36, 44.32], [-3.41, 2.67, 43.95], [2.9, 5.62, 44.48], [-3.16, 9.53, 44.2], [-2.18, 2.62, 43.79], [-0.66, 8.38, 44.05], [0.53, 2.06, 43.17], [-2.72, 7.47, 42.51], [0.67, 3.05, 42.44], [-3.36, 6.5, 42.13], [0.88, 3.97, 41.73], [-3.99, 5.54, 41.73], [1.43, 4.81, 40.38], [-4.52, 4.7, 40.38], [0.41, 7.54, 40.38], [-3.5, 10.31, 40.39], [-3.92, 3.1, 40.39], [0.83, 6.41, 40.38], [-6.21, 4.81, 40.38], [3.12, 4.71, 40.39], [-3.98, 5.52, 39.02], [0.9, 3.97, 39.02], [-3.5, 6.13, 38.1], [0.41, 3.37, 38.1], [-3.03, 6.75, 37.19], [-0.08, 2.76, 37.18], [-2.48, 7.59, 35.83], [-0.61, 1.92, 35.83], [-3.5, 10.32, 35.84], [0.41, 7.53, 35.84], [-0.01, 0.32, 35.84], [-3.08, 9.19, 35.83], [-2.3, 2.03, 35.83], [-0.79, 7.49, 35.84], [-0.03, 2.65, 34.41], [-3.03, 6.9, 34.39], [0.62, 3.61, 34.09], [-3.06, 6.2, 33.42], [1.27, 4.57, 33.74], [-3.08, 5.51, 32.42], [1.88, 5.05, 32.23], [-4.2, 4.68, 31.47], [0.7, 7.61, 31.74], [-6.98, 5.0, 32.11], [-3.91, 3.02, 31.55], [1.34, 6.62, 31.95], [-5.79, 5.01, 31.98], [-4.25, 10.54, 32.31], [1.34, 3.92, 31.04], [0.18, 3.56, 30.72], [-0.89, 3.22, 30.29]], "relaxed_positions_A": [[-3.91, 7.37, 7.76], [-1.96, 8.51, 7.22], [-1.95, 9.68, 9.29], [-3.91, 5.55, 9.33], [-3.91, 7.0, 11.3], [-1.95, 8.36, 11.29], [-1.96, 9.68, 13.25], [-3.91, 5.56, 13.25], [-3.91, 7.0, 15.2], [-1.96, 8.34, 15.2], [-1.96, 9.68, 17.16], [-3.91, 5.56, 17.16], [-3.91, 7.0, 19.12], [-1.96, 8.34, 19.12], [-1.96, 9.68, 21.07], [-3.91, 5.56, 21.07], [-3.91, 7.0, 23.03], [-1.96, 8.34, 23.03], [-2.0, 9.72, 24.92], [-3.93, 5.57, 25.08], [-3.98, 7.04, 27.08], [-1.99, 8.27, 26.8], [-5.99, 4.34, 28.39], [-3.87, 5.26, 29.12], [-0.0, 1.81, 7.76], [1.96, 2.95, 7.22], [1.96, 4.12, 9.29], [-3.91, 11.11, 9.33], [0.0, 1.44, 11.3], [1.96, 2.8, 11.29], [1.96, 4.12, 13.25], [0.0, 0.0, 13.25], [0.0, 1.44, 15.2], [-5.87, 8.34, 15.2], [1.96, 4.12, 17.16], [0.0, 0.0, 17.16], [0.0, 1.44, 19.12], [-5.87, 8.34, 19.12], [1.96, 4.12, 21.07], [0.0, 0.0, 21.07], [0.0, 1.44, 23.03], [-5.87, 8.34, 23.03], [1.98, 4.11, 25.01], [-0.01, 0.04, 25.0], [0.04, 1.42, 27.02], [1.93, 2.87, 27.07], [1.91, 4.64, 28.75], [0.1, 0.21, 29.14], [-0.0, 7.37, 7.76], [-1.96, 2.95, 7.22], [-1.95, 4.12, 9.29], [0.0, 5.55, 9.33], [0.0, 7.0, 11.3], [-1.95, 2.8, 11.29], [-1.96, 4.12, 13.25], [0.0, 5.56, 13.25], [0.0, 7.0, 15.2], [-1.96, 2.78, 15.2], [-1.96, 4.12, 17.16], [0.0, 5.56, 17.16], [0.0, 7.0, 19.12], [-1.96, 2.78, 19.12], [-1.96, 4.12, 21.07], [0.0, 5.56, 21.07], [0.0, 7.0, 23.03], [-1.96, 2.78, 23.03], [-1.92, 4.15, 24.97], [0.03, 5.57, 24.96], [0.05, 7.05, 26.87], [-1.89, 2.79, 26.88], [-1.65, 4.24, 28.72], [-0.06, 6.03, 28.97], [-4.7, 5.93, 46.57], [-3.81, 6.43, 45.97], [-2.78, 6.91, 45.34], [-2.45, 7.94, 44.12], [-1.03, 1.53, 43.86], [-4.09, 10.3, 44.35], [-3.51, 2.62, 43.99], [2.8, 5.57, 44.51], [-3.26, 9.48, 44.23], [-2.27, 2.57, 43.82], [-0.76, 8.32, 44.08], [0.43, 2.0, 43.2], [-2.81, 7.41, 42.54], [0.58, 2.99, 42.47], [-3.46, 6.45, 42.16], [0.79, 3.92, 41.76], [-4.09, 5.49, 41.76], [1.33, 4.76, 40.41], [-4.62, 4.65, 40.41], [0.31, 7.48, 40.41], [-3.6, 10.26, 40.42], [-4.02, 3.05, 40.42], [0.74, 6.36, 40.41], [-6.3, 4.76, 40.41], [3.02, 4.66, 40.42], [-4.07, 5.47, 39.05], [0.8, 3.92, 39.05], [-3.6, 6.08, 38.13], [0.31, 3.31, 38.13], [-3.12, 6.7, 37.22], [-0.17, 2.71, 37.21], [-2.58, 7.54, 35.87], [-0.71, 1.87, 35.86], [-3.6, 10.26, 35.87], [0.32, 7.48, 35.87], [-0.11, 0.27, 35.87], [-3.18, 9.14, 35.86], [-2.39, 1.98, 35.86], [-0.89, 7.44, 35.87], [-0.12, 2.62, 34.47], [-3.15, 6.81, 34.46], [0.54, 3.52, 34.03], [-3.15, 6.21, 33.42], [1.19, 4.43, 33.58], [-3.15, 5.63, 32.36], [1.9, 4.99, 32.14], [-4.19, 4.69, 31.41], [0.79, 7.6, 31.75], [-6.98, 4.89, 32.1], [-3.77, 3.06, 31.58], [1.4, 6.59, 31.94], [-5.78, 4.87, 31.94], [-4.25, 10.47, 32.31], [1.42, 3.91, 30.85], [0.22, 3.54, 30.65], [-0.87, 3.22, 30.3]], "largest_force_eV_per_A": 0.041}, "notes_on_the_results": {"warnings": ["The slab of SiC₂N₄ carries a field, by which its levels are put 0.20 eV higher at the interface than in its middle. The values are less sure for that.", "Alone, the slab of SiC₂N₄ has states deep in its gap, as a face that isn't fully reconstructed does. Its bare levels, the dipole and the work may therefore be far from a real surface's, and so may the line-up where the crystals hardly bond.", "The joined cell has rearranged, moving an atom of N in SiC₂N₄ by 2.3 Å, and another search could end elsewhere.", "Alone, the slab of SiC₂N₄ has rearranged, moving an atom of N by 3.4 Å. Its bare levels are that slab's, and the work is measured against it.", "In the joined cell, through much of the slab of SiC₂N₄, some distances between neighbours have changed by about 1.0 Å beyond any strain, so it may no longer have the structure that is named."]}, "run_times": ["structure search with the learned potential PET-MAD and D3 (128 atoms): 340 s on 16 vCPUs (Intel Xeon).", "r²SCAN+rVV10 potentials and edges of a bulk crystal in our DFT code, 2 runs (4 to 14 atoms): 5 to 7 s each on 16 vCPUs (AMD EPYC, Intel Xeon).", "HSE06 band edges of a bulk crystal in our DFT code, 2 runs (4 to 14 atoms): 6 to 7 s each on 16 vCPUs (AMD EPYC).", "r²SCAN+rVV10 relaxation of a slab in our DFT code, 3 runs (56 to 128 atoms): 66 to 671 s each on 16 vCPUs (Intel Xeon).", "r²SCAN+rVV10 single point of a slab in our DFT code, 3 runs (56 to 128 atoms): 37 to 182 s each on 16 vCPUs (AMD EPYC, Intel Xeon)."]}